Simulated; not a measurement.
{"material": "Fd-3m MgCu₂(111) on R-3m GeSb₂Te₄(0001)", "family": "metals on semiconductors and insulators", "design": {"substrate": "GeSb2Te4", "film": "MgCu2", "fit": 1}, "method": "One abrupt interface between two stoichiometric slabs in vacuum, at 0 K, with the film strained to the substrate. Indices are on the axes of each space group's standard setting. Each crystal was relaxed beforehand in r²SCAN+rVV10 in VASP. The learned potential PET-MAD ranked its faces and endings, and with D3 chose the arrangement, and but for magnetic metals and some other magnets set the film's thinning and inner displacements and each slab's far face, which DFT holds as they are. r²SCAN+rVV10 in our DFT code (PAW, 480 eV, dipole correction) relaxed up to 6 Å on each side of the interface, and the same atoms of each slab alone, for up to three pairs of endings. The values are those of the pair with the highest work of separation less the cost of its two cuts, which is the potential's less what the bare slabs gain in DFT. Band edges are those of the unstrained bulk crystals in HSE06, plus any spin–orbit shift, lined up by the atoms' potentials in each slab's middle, and followed to the interface along any field there. The spin–orbit shifts of GeSb₂Te₄ are HSE06's own, on that build. They're how far the whole zone's edges move, against the mean potential, when the coupling is turned on.", "check_against_measurements": {"summary": "The barriers were compared with published measurements on 249 pairs, whatever face was measured and with a pair's two barriers related by its measured gap, and were 0.45 eV off for electrons and 0.53 for holes (root mean square), with the largest misses on wide gaps. Their differences between two substrates under one metal beat predicting none, though for electrons only narrowly without the gaps of over 5 eV, but those between two metals on one substrate didn't: they were 0.44 eV off against 0.38, though 70% of those measured at 0.2 eV or more had the right sign. The works were compared with those of 62 pairs, mostly from liquid drops on ceramics or glass and then raised by 28% (the median by which the solid metals' calculated surface energies exceed their liquids' measured surface tensions), and were 0.76 J/m² too high on average, most of all on nitrides, SiC and diamond, and their differences were worse than predicting none (1.04 against 0.54 J/m²). The dipole is unchecked. Where two metals' barriers were calculated to differ by 0.65 eV or more, the measured difference was typically a third of that, so a ranking of metals is the calculation's, and may not hold in real contacts. The 25 electron barriers that were calculated at 0.6 eV or less, with 1.5 eV or more for holes, were 0.5 eV too low on average. About a fifth of the library was added after this comparison: most of its magnets, ordered alloys and semimetals, every crystal of over 24 atoms, and those with Pr, Nd or a noble gas. Eleven electron barriers with those metals, seven of them Cr's, were then 0.77 eV off, or 0.43 without Cr on BN, which was 2.2 eV too low. Three more were stopped unfinished.", "properties": {"electron barrier": {"bar": "missed, with an error in a change of substrate of 0.63 eV, against a bar of 0.40 and 1.31 for predicting no change", "least_change_taken_as_resolved": "0.65 eV"}, "hole barrier": {"bar": "missed, with an error in a change of substrate of 0.80 eV, against a bar of 0.40 and 1.71 for predicting no change", "least_change_taken_as_resolved": "0.8 eV"}}, "failed": {"a barrier's change between two metals on one substrate": "an error of 0.44 eV, against a bar of 0.40 and 0.38 for predicting no change", "work of separation": "an error in a change of 1.04 J/m², against a bar of 0.45 and 0.54 for predicting no change"}}, "known_limit": "Against measurements of liquid metals on crystals with a gap, this method's works of separation did worse than predicting no change. They are those of ideal, clean faces, and can be many times the measured ones, above all on diamond, SiC and nitrides. Our DFT code often warns that a k-mesh, which is shifted off Γ, lacks the crystal's symmetry. For 107 bulk crystals with that warning, the HSE06 gaps were within 0.1 eV of VASP's. Its effect on the slabs is untested.", "warnings": ["GeSb₂Te₄ is a small ordered cell, which stands for a crystal whose mixed atoms are usually disordered. Its gap and band edges may differ from a random one's by a few tenths of an eV.", "Nothing tests how far the two crystals would react in time, or whether this interface could be grown. Other faces, endings or oxygen contents can give very different values."], "caution": "Some of these results are doubtful; see the notes after them.", "substrate": {"formula": "GeSb2Te4", "space_group": "R-3m", "lattice_lengths_A": [4.26, 4.26, 41.25], "face": "(0001)", "cells_in_the_ending": 1, "outer_planes_before_relaxing": "Te, Sb at 1.7 Å", "on_the_relaxed_bare_face": "each element's outermost atom lies at a depth of 0.0 Å for Te, 1.7 Å for Sb and 5.4 Å for Ge", "hse06_gap_eV": 0.12, "r2scan_rvv10_gap_without_spin_orbit_coupling_eV": 0.31, "spin_orbit_coupling_included": true, "bare_ionisation_energy_eV": 4.61, "bare_electron_affinity_eV": 4.48}, "film": {"formula": "MgCu2", "space_group": "Fd-3m", "lattice_lengths_A": [6.94, 6.94, 6.94], "face": "(111)", "cells_in_the_ending": 1, "outer_planes_before_relaxing": "Cu₃, Mg at 1.5 Å, Cu at 2.0 Å, Mg at 2.5 Å", "on_the_relaxed_bare_face": "each element's outermost atom lies at a depth of 0.0 Å for Cu and 1.3 Å for Mg", "note": "The lattice lengths are the unstrained crystal's, and the bare levels the strained film's.", "bare_work_function_eV": 4.51}, "fit": "3 cells of MgCu₂(111) on 4 of GeSb₂Te₄(0001), with [11-2] along [1-210], in 62.9 Å² and 110 atoms; the film is strained by +0.2% and +0.2% in the plane and +0.0% along its normal", "values": {"electron_barrier_eV": null, "hole_barrier_eV": null, "work_of_separation_J_per_m2": 1.1, "shortest_distance_across_A": 2.65, "interface_dipole_eV": null}, "standard_errors": {"electron_barrier_eV": null, "hole_barrier_eV": null, "interface_dipole_eV": null}, "definitions": {"electron_barrier_eV": "The substrate's conduction edge less the Fermi level.", "hole_barrier_eV": "The Fermi level less the substrate's valence edge.", "work_of_separation_J_per_m2": "The energy to part the interface into two relaxed slabs, with the film still strained.", "shortest_distance_across_A": "The shortest distance between an atom of the substrate and one of the film.", "interface_dipole_eV": "How far joining raises the film's levels against the substrate's, from where a common vacuum level puts them.", "standard_errors": "Rough allowances for tied endings, a field in a slab, charge in r²SCAN's bands or a semimetal's gap on the k-mesh. They aren't statistical, and leave out the method's own error."}, "search": ["the learned potential PET-MAD, with D3's dispersion, relaxed 30 placings of 3 pairs of endings, and has a work of separation of 1.35 J/m² for this one", "GeSb₂Te₄ ends, before relaxing and in one cell of its face, in Te, Sb at 1.7 Å", "MgCu₂ ends, before relaxing and in one cell of its face, in Cu₃, Mg at 1.5 Å, Cu at 2.0 Å, Mg at 2.5 Å"], "other_endings": null, "bonding": "shortest distance across 2.65 Å (Cu–Te, the film's atom first); contacts within 1.17 times their covalent radii and 0.7 Å of both atoms' shortest: Cu–Te 14.3 per nm² at 2.65–2.68 Å", "structure": {"cell_A": [[8.52, 0.0, 0.0], [-4.26, 7.378, 0.0], [0.0, 0.0, 50.4]], "symbols": "Te Sb Te Ge Te Sb Te Te Sb Te Ge Te Sb Te Te Sb Te Ge Te Sb Te Te Sb Te Ge Te Sb Te Te Sb Te Ge Te Sb Te Te Sb Te Ge Te Sb Te Te Sb Te Ge Te Sb Te Te Sb Te Ge Te Sb Te Mg Cu Mg Cu Cu Cu Mg Cu Mg Cu Cu Cu Mg Cu Mg Cu Cu Cu Mg Cu Mg Cu Cu Cu Mg Cu Mg Cu Cu Cu Mg Cu Mg Cu Cu Cu Mg Cu Mg Cu Cu Cu Mg Cu Mg Cu Cu Cu Mg Cu Mg Cu Cu Cu", "substrate_atoms": 56, "positions_from_the_learned_potential_A": [[0.0, 2.46, 6.68], [2.14, 1.23, 8.38], [0.0, 0.0, 10.39], [-0.0, 2.46, 12.04], [2.13, 1.23, 13.73], [2.13, 3.69, 15.74], [-0.0, 2.46, 17.44], [2.13, 1.23, 20.4], [0.0, 0.0, 22.1], [0.0, 2.46, 24.1], [2.13, 1.23, 25.79], [2.14, 3.69, 27.5], [-0.09, 2.43, 29.44], [2.11, 1.26, 31.23], [-2.13, 6.15, 6.68], [0.01, 4.92, 8.38], [-2.13, 3.69, 10.39], [-2.13, 6.15, 12.04], [-0.0, 4.92, 13.73], [-0.0, 7.38, 15.74], [-2.13, 6.15, 17.44], [-0.0, 4.92, 20.4], [-2.13, 3.69, 22.1], [-2.13, 6.15, 24.1], [-0.0, 4.92, 25.79], [4.25, 0.01, 27.5], [-2.12, 6.22, 29.44], [0.0, 4.92, 31.23], [4.26, 2.46, 6.68], [6.4, 1.23, 8.38], [4.26, 0.0, 10.39], [4.26, 2.46, 12.04], [6.39, 1.23, 13.73], [6.39, 3.69, 15.74], [4.26, 2.46, 17.44], [6.39, 1.23, 20.4], [4.26, 0.0, 22.1], [4.26, 2.46, 24.1], [6.39, 1.23, 25.79], [6.38, 3.68, 27.5], [4.25, 2.45, 29.39], [6.37, 1.21, 31.25], [2.13, 6.15, 6.68], [4.27, 4.92, 8.38], [2.13, 3.69, 10.39], [2.13, 6.15, 12.04], [4.26, 4.92, 13.73], [4.26, 7.38, 15.74], [2.13, 6.15, 17.44], [4.26, 4.92, 20.4], [2.13, 3.69, 22.1], [2.13, 6.15, 24.1], [4.26, 4.92, 25.79], [-0.0, 0.0, 27.51], [2.18, 6.1, 29.44], [4.28, 4.92, 31.23], [1.45, 2.48, 43.72], [0.03, 0.02, 43.32], [-1.39, 2.48, 42.8], [-3.53, 6.17, 41.33], [7.13, 0.02, 41.33], [0.74, 1.25, 41.33], [-1.39, 2.48, 39.81], [1.45, 2.48, 39.34], [0.03, 0.02, 38.86], [-2.1, 3.71, 37.37], [0.03, 2.48, 37.37], [6.42, 1.25, 37.35], [0.02, 0.02, 35.87], [-1.38, 2.5, 35.4], [1.44, 2.48, 34.81], [-0.68, 1.23, 33.45], [1.42, 0.02, 33.46], [-0.69, 3.72, 33.48], [-2.81, 4.94, 43.72], [4.29, 2.48, 43.32], [2.87, 4.94, 42.8], [4.99, 1.25, 41.33], [2.87, 2.48, 41.33], [5.0, 3.71, 41.33], [2.87, 4.94, 39.81], [-2.81, 4.94, 39.34], [4.29, 2.48, 38.86], [2.16, 6.18, 37.37], [4.29, 4.94, 37.34], [2.16, 3.71, 37.37], [4.28, 2.48, 35.86], [2.83, 4.95, 35.39], [-2.81, 4.94, 34.81], [3.57, 3.69, 33.46], [5.68, 2.49, 33.46], [3.58, 6.18, 33.45], [5.71, 0.02, 43.72], [0.03, 4.94, 43.32], [2.87, 0.02, 42.8], [0.73, 3.71, 41.33], [-1.39, 4.94, 41.33], [0.74, 6.17, 41.33], [2.87, 0.02, 39.81], [5.71, 0.02, 39.34], [0.03, 4.94, 38.86], [2.16, 1.26, 37.34], [4.29, 0.02, 37.37], [-2.1, 6.17, 37.37], [0.02, 4.94, 35.91], [-1.38, 7.37, 35.39], [5.7, 0.01, 34.8], [-0.68, 6.17, 33.47], [1.43, 4.93, 33.48], [3.59, 1.26, 33.45]], "relaxed_positions_A": [[0.0, 2.46, 6.68], [2.14, 1.23, 8.38], [0.0, 0.0, 10.39], [0.0, 2.46, 12.04], [2.13, 1.23, 13.73], [2.13, 3.69, 15.74], [0.0, 2.46, 17.44], [2.13, 1.23, 20.4], [0.0, 0.0, 22.1], [0.0, 2.46, 24.1], [2.13, 1.23, 25.79], [2.15, 3.68, 27.47], [-0.08, 2.44, 29.47], [2.11, 1.24, 31.26], [-2.13, 6.15, 6.68], [0.01, 4.92, 8.38], [-2.13, 3.69, 10.39], [-2.13, 6.15, 12.04], [0.0, 4.92, 13.73], [0.0, 7.38, 15.74], [-2.13, 6.15, 17.44], [0.0, 4.92, 20.4], [-2.13, 3.69, 22.1], [-2.13, 6.15, 24.1], [0.0, 4.92, 25.79], [4.28, 0.0, 27.48], [-2.15, 6.23, 29.46], [0.03, 4.92, 31.27], [4.26, 2.46, 6.68], [6.4, 1.23, 8.38], [4.26, 0.0, 10.39], [4.26, 2.46, 12.04], [6.39, 1.23, 13.73], [6.39, 3.69, 15.74], [4.26, 2.46, 17.44], [6.39, 1.23, 20.4], [4.26, 0.0, 22.1], [4.26, 2.46, 24.1], [6.39, 1.23, 25.79], [6.38, 3.69, 27.47], [4.24, 2.47, 29.39], [6.41, 1.18, 31.26], [2.13, 6.15, 6.68], [4.27, 4.92, 8.38], [2.13, 3.69, 10.39], [2.13, 6.15, 12.04], [4.26, 4.92, 13.73], [4.26, 7.38, 15.74], [2.13, 6.15, 17.44], [4.26, 4.92, 20.4], [2.13, 3.69, 22.1], [2.13, 6.15, 24.1], [4.26, 4.92, 25.79], [0.02, 0.01, 27.47], [2.18, 6.11, 29.45], [4.3, 4.91, 31.27], [1.45, 2.49, 43.8], [0.03, 0.03, 43.4], [-1.39, 2.49, 42.88], [-3.52, 6.18, 41.41], [7.13, 0.03, 41.41], [0.74, 1.26, 41.41], [-1.39, 2.49, 39.89], [1.45, 2.49, 39.42], [0.03, 0.03, 38.94], [-2.11, 3.72, 37.43], [0.03, 2.48, 37.43], [6.42, 1.26, 37.41], [0.02, 0.02, 35.92], [-1.39, 2.48, 35.44], [1.44, 2.47, 34.87], [-0.68, 1.22, 33.48], [1.41, 0.0, 33.5], [-0.7, 3.71, 33.52], [-2.81, 4.95, 43.8], [4.29, 2.49, 43.4], [2.87, 4.94, 42.88], [5.0, 1.26, 41.41], [2.87, 2.49, 41.41], [5.0, 3.72, 41.41], [2.87, 4.95, 39.89], [-2.81, 4.95, 39.42], [4.29, 2.49, 38.94], [2.16, 6.18, 37.44], [4.29, 4.94, 37.4], [2.16, 3.72, 37.43], [4.28, 2.48, 35.92], [2.84, 4.94, 35.44], [-2.82, 4.93, 34.87], [3.57, 3.67, 33.51], [5.68, 2.49, 33.49], [3.57, 6.18, 33.48], [5.71, 0.03, 43.8], [0.03, 4.95, 43.4], [2.87, 0.03, 42.88], [0.74, 3.72, 41.41], [-1.39, 4.95, 41.41], [0.74, 6.17, 41.41], [2.87, 0.03, 39.89], [5.71, 0.03, 39.42], [0.03, 4.95, 38.94], [2.16, 1.26, 37.4], [4.29, 0.03, 37.43], [-2.1, 6.17, 37.43], [0.03, 4.94, 35.97], [-1.4, 7.36, 35.44], [5.7, 0.01, 34.86], [-0.68, 6.16, 33.52], [1.43, 4.92, 33.53], [3.59, 1.25, 33.5]], "largest_force_eV_per_A": 0.011}, "notes_on_the_results": {"warnings": ["Spin–orbit coupling may close or invert GeSb₂Te₄'s gap, so its edges may be out by a few tenths of an eV.", "The Fermi level has reached r²SCAN's own conduction band, whose carriers hold it back, so the barriers are less sure. The edges are read just behind the relaxed atoms.", "The comparison with measurements had no search of the whole zone, and took every spin–orbit shift from r²SCAN, so it doesn't test how the edges of GeSb₂Te₄ are found here."], "why_null": "Values of electron_barrier_eV, hole_barrier_eV, interface_dipole_eV and other_endings that aren't known to be sound are left out."}, "run_times": ["structure search with the learned potential PET-MAD and D3 (110 atoms): 229 s on 16 vCPUs (AMD EPYC).", "r²SCAN+rVV10 potentials and edges of a bulk crystal in our DFT code (7 atoms): 18 s on 16 vCPUs (Intel Xeon).", "HSE06 band edges of a bulk crystal in our DFT code (7 atoms): 31 s on 16 vCPUs (AMD EPYC).", "r²SCAN+rVV10 relaxation of a slab in our DFT code, 7 runs (54 to 110 atoms): 36 to 383 s each on 16 vCPUs (AMD EPYC, Intel Xeon).", "r²SCAN+rVV10 single point of a slab in our DFT code, 7 runs (54 to 110 atoms): 48 to 302 s each on 16 vCPUs (AMD EPYC, Intel Xeon).", "HSE06 band edges of GeSb₂Te₄, at listed points and over the zone, in our DFT code (7 atoms): 35 s on 16 vCPUs (Intel Xeon).", "HSE06 band edges of GeSb₂Te₄ over the zone, without and with spin–orbit coupling, each started from r²SCAN, in our DFT code (7 atoms): 131 s on 16 vCPUs (Intel Xeon)."]}